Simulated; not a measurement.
{"material": "amorphous Sb₂₃Ge₆Se₄₈.₃Te₂₂.₇", "family": "chalcogenide glasses", "design": {"Ge": 6, "As": 0, "Sb": 23, "Si": 0, "Ga": 0, "chalcogens": {"Se": 68, "Te": 32}}, "nominal_atomic_percent": {"Sb": 23, "Ge": 6, "Se": 48.28, "Te": 22.72}, "method": "One small cell of this glass. Two learned potentials were used, both NEPs fitted to r²SCAN-D3. The second is the first, fitted further with 1,739 structures of Sb with S, Se or Te. The second quenched this cell from the melt, at the density of its own larger glasses. The first's quench, which is also among the runs, only gave the glass's own record its density. r²SCAN-D3 in the DFT code relaxed the atoms without spin, with the volume held, and HSE06 was run on the result. A gap lies between a cell's highest filled and lowest empty levels at Γ. The gap without tail states leaves about four orbitals per hundred atoms out of each band. The formation energy is from the elements' crystals, with no correction. The quench is many orders of magnitude faster than any real melt's, and the glass has no hydrogen or pores, so a deposited film may be denser or lighter. This composition may crystallise or unmix when it is really melted. The potentials' structures are approximate, which can leave the gaps a little too narrow, and the second's haven't been compared with measurements.", "check_against_measurements": "None of these values has been checked against measurements.", "atoms_in_the_cell": {"Ge": 5, "Sb": 18, "Se": 38, "Te": 18}, "shows_crystalline_order": false, "formation_energy_ev_per_atom": -0.117, "r2scan_gap_ev": null, "r2scan_gap_without_tail_states_ev": 1.427, "hse06_gap_ev": null, "hse06_gap_without_tail_states_ev": 1.816, "relaxation": {"converged": true, "largest_force_left_ev_per_angstrom": 0.037}, "structure_from_the_learned_potential": {"cubic_cell_side_angstrom": 13.66, "positions_angstrom": {"Ge": [[0.68, 5.859, 11.583], [3.065, 3.655, 10.12], [5.479, 6.166, 9.184], [4.97, 9.05, 6.959], [4.316, 9.52, 1.087]], "Sb": [[9.064, 8.935, 7.332], [2.098, 9.552, 9.201], [9.456, 2.231, 6.93], [7.072, 7.568, 11.753], [8.722, 0.589, 2.094], [13.133, 12.059, 10.305], [9.655, 4.468, 1.825], [11.56, 11.608, 0.14], [13.067, 2.673, 4.175], [10.205, 5.578, 5.548], [1.696, 0.153, 12.962], [2.758, 7.685, 3.792], [12.63, 3.346, 0.09], [9.714, 10.855, 3.618], [0.547, 12.795, 2.889], [13.183, 2.076, 9.436], [13.323, 10.65, 6.142], [5.276, 5.833, 0.8]], "Se": [[5.961, 10.081, 8.907], [1.869, 4.949, 13.45], [11.518, 12.898, 2.442], [0.776, 11.51, 0.053], [11.803, 3.404, 6.459], [0.144, 0.419, 5.191], [12.189, 5.129, 2.035], [10.634, 10.925, 6.143], [12.92, 0.806, 11.812], [2.177, 1.688, 9.135], [10.488, 8.047, 13.547], [3.23, 3.279, 12.48], [6.256, 8.169, 1.498], [2.077, 12.04, 9.994], [10.935, 7.126, 7.494], [4.245, 11.424, 2.492], [13.201, 9.545, 8.512], [1.703, 5.496, 9.456], [4.556, 7.318, 11.061], [12.549, 13.499, 8.236], [2.313, 5.192, 3.149], [11.857, 9.29, 1.337], [0.502, 8.22, 11.954], [4.616, 6.707, 7.034], [8.158, 4.453, 6.662], [8.101, 12.8, 4.168], [7.205, 5.188, 12.861], [5.997, 9.624, 4.882], [12.214, 4.843, 11.629], [7.787, 6.712, 9.376], [8.781, 11.448, 0.456], [4.373, 10.503, 12.583], [2.328, 8.261, 1.298], [1.247, 1.317, 1.646], [9.72, 2.511, 3.595], [2.874, 10.151, 6.758], [10.065, 2.747, 13.595], [5.288, 3.803, 9.29]], "Te": [[13.574, 8.174, 4.418], [6.312, 4.397, 3.0], [7.87, 10.942, 11.775], [5.712, 1.878, 1.832], [0.279, 6.293, 6.445], [1.785, 4.148, 5.409], [7.09, 12.042, 7.719], [11.613, 8.318, 11.239], [9.976, 2.934, 9.663], [5.716, 1.885, 5.991], [4.01, 1.218, 3.947], [9.99, 10.557, 10.031], [4.753, 12.79, 0.196], [7.269, 1.563, 12.296], [4.85, 13.642, 7.753], [8.117, 8.094, 4.684], [5.068, 0.405, 11.187], [9.1, 0.5, 10.537]]}}, "structure_relaxed_by_dft": {"cubic_cell_side_angstrom": 13.66, "positions_angstrom": {"Ge": [[0.882, 5.937, 11.481], [3.009, 3.694, 9.728], [5.484, 6.369, 9.231], [4.869, 9.386, 6.846], [3.804, 9.397, 1.437]], "Sb": [[8.623, 8.7, 6.911], [1.966, 9.815, 8.851], [9.844, 2.169, 6.939], [7.037, 7.811, 11.885], [8.805, 0.715, 2.097], [12.861, 12.086, 10.271], [10.236, 4.411, 2.02], [10.981, 11.101, 0.183], [0.226, 2.274, 4.672], [10.378, 5.697, 5.37], [1.639, 13.479, 12.941], [2.72, 7.256, 3.977], [13.063, 3.389, 0.046], [9.16, 10.937, 3.548], [1.092, 12.16, 2.717], [12.981, 2.214, 9.477], [12.642, 11.211, 6.088], [5.397, 5.85, 1.226]], "Se": [[5.432, 10.148, 9.059], [2.277, 5.022, 13.185], [11.162, 12.337, 2.534], [0.689, 11.249, 0.135], [12.315, 3.172, 6.74], [1.409, 0.078, 5.288], [12.78, 4.983, 2.082], [9.946, 11.041, 6.169], [12.893, 0.648, 11.84], [2.041, 1.963, 8.482], [10.485, 7.563, 13.055], [2.888, 3.026, 12.058], [5.813, 8.268, 2.099], [1.839, 12.221, 9.816], [10.868, 7.263, 7.32], [3.606, 11.182, 3.019], [13.026, 9.774, 8.25], [1.854, 5.73, 9.331], [4.52, 7.461, 11.103], [12.229, 13.636, 8.298], [2.803, 4.744, 3.37], [11.293, 8.739, 1.281], [0.684, 8.199, 12.014], [4.763, 6.983, 7.033], [8.474, 4.317, 6.488], [7.689, 13.002, 3.975], [7.336, 5.563, 13.176], [6.336, 10.103, 5.248], [12.487, 4.793, 11.556], [7.802, 6.748, 9.603], [8.389, 10.88, 0.298], [4.321, 10.4, 12.987], [1.981, 7.895, 1.533], [1.375, 0.907, 1.674], [10.162, 2.285, 3.654], [2.699, 10.324, 6.414], [10.459, 2.824, 13.626], [5.303, 4.003, 9.167]], "Te": [[13.047, 9.268, 4.094], [6.83, 4.623, 3.348], [7.698, 11.479, 11.41], [6.093, 2.192, 2.055], [0.265, 6.963, 5.347], [2.21, 3.985, 5.766], [6.853, 12.15, 8.383], [11.883, 8.58, 11.179], [9.982, 2.99, 9.696], [5.67, 1.938, 6.032], [4.131, 1.138, 3.81], [9.676, 10.397, 9.808], [4.658, 12.727, 0.421], [7.231, 1.83, 11.962], [4.723, 0.349, 8.003], [8.381, 7.419, 4.373], [5.058, 0.247, 11.53], [9.234, 0.398, 10.637]]}}, "notes_on_the_results": {"why_null": "Values of r2scan_gap_ev and hse06_gap_ev that aren't known to be sound are left out."}, "run_times": ["the first learned potential's quench at 0.5 K/ps in LAMMPS, 4 melts to a run, 4 runs (400 to 401 atoms): 5,556 to 7,801 s each on 4 vCPUs (AMD EPYC, Intel Xeon).", "the second learned potential's quench at 0.5 K/ps in LAMMPS, 16 melts to a run: 8,188 s on 16 vCPUs (AMD EPYC).", "the second learned potential's quench of small cells in LAMMPS, 6 cells to a run: 98 s on 8 vCPUs (AMD EPYC).", "r²SCAN-D3 relaxation of the atoms in the DFT code, 6 cells to a run: 742 s on 16 vCPUs (Intel Xeon).", "HSE06 single point, 6 cells to a run: 480 s on 16 vCPUs (Intel Xeon).", "r²SCAN-D3 single point, 6 cells to a run: 118 s on 16 vCPUs (Intel Xeon)."]}